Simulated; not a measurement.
{"title": "H dissolved in Ni, between its sites and at its vacancies", "series": ["H in elemental metals, at vacancies", "H in elemental metals, between the sites", "Light impurities in Ni, at vacancies", "Light impurities in Ni, between the sites"], "method": "Plane-wave PAW DFT in VASP 6.6.1, in a neutral periodic cell of the ideal crystal, of fixed size, with no spin–orbit coupling. The crystal is treated as wholly ferromagnetic, even above its Curie point, and RPBE leads since r²SCAN overstates such metals' magnetism. No other magnetic order was tried. The learned potentials PET-OMat-S 1.0 and PET-MAD-S 1.6 proposed structures and shaped the optimiser's steps, and give none of the values. RPBE relaxed them with quicker settings: a coarse 2×2×2 k-mesh, a smearing of 0.2 eV, a cutoff of 400 eV, and softer PAW datasets, some with fewer semicore shells. Those also gave the guest's force constants, by central differences with the host held still. Its final energies are single points at 500 eV, with the recommended or harder datasets, on a 6×6×6 mesh in the coarse mesh's density (Harris's energy), extrapolated from a smearing of 0.1 eV to none. For those each structure was given any symmetry that it had within 0.1 Å, and stretched to those datasets' lattice, which was relaxed at 800 eV. r²SCAN and PBEsol gave single points at those structures on the coarse mesh, stretched to each one's own lattice, and take RPBE's correction for the mesh and its force constants. Each relaxed its own gases and elements.", "search": "Each potential relaxed the guest from starts all over the crystal and within 2.8 Å of each vacancy, and shook the lowest forms. RPBE screened the unlike low ones by single points, and relaxed the likeliest. A lower form can be missed, and the guest meets no other defect or guest. Twenty random cases were searched again, harder and from another seed but with the same potentials. They gave no lower interstitial, and one trap that was 0.04 eV lower. ", "definitions": "A solution energy is that of putting one guest atom in the crystal, in the lowest form found, and is positive where that costs energy. It's static unless it has the zero-point energies, of the guest and the gas alone. At a vacancy the guest may take the empty site or lie beside it, and the removed atom joins the host. A binding energy is that gained when an interstitial guest meets a vacancy that is already there. A solubility is the guests per host atom in equilibrium with 1 bar of each named gas, for an ideal gas and guests that don't meet. Above about −2 it only says how far the guest's activity must fall for the solution to be dilute, and any compound that the guest forms with the host would cap it. Values at a temperature count the guest's own harmonic vibrations and its equivalent places, but not the host's vibrations, expansion, melting or changes of phase, which can be worth a decade or two. A relaxation volume is the defect's swelling of the crystal at a fixed shape: the rise in the cell's pressure times its volume, over the bulk modulus for an even scaling of the perfect crystal. A free crystal's can differ much where the crystal is anisotropic or its atoms shift under pressure, and a small one even in sign. The strain energy is roughly what the even swelling would release, and hasn't been taken off.", "known_errors": "The main method was set against measurements of hydrogen in metals: 12 heats of solution were off by 24% on average (0.11 eV, at worst 0.29, and 4 too high), and their changes between hosts by 29%, with the right sign in 52 of the 53 large ones; 4 solubilities were off by 0.6 decades on average (at worst 0.8, and 1 too high); 6 vacancies' binding or dissociation energies were off by 10% on average (0.07 eV, at worst 0.13, and 4 too high), and their changes between hosts by 17%, with the right sign in 13 of the 13 large ones. That met our marks for the heats of solution, solubilities and vacancies' binding or dissociation energies. Any other quantity here is unchecked. In tests, a still finer mesh moved solution and binding energies by up to 0.07 eV (6%) in eight cases, harder datasets at 600 eV by up to 0.04 eV (1%) in six, and a self-consistent density moved five solution energies by up to 0.03 eV (1%). Seventeen metals' vacancies were within 3% of a second program's. The fine mesh's own correction can be 0.6 eV (20 to 60%), so the other methods, which borrow it, aren't wholly independent. The cell's size wasn't tested. Relaxation volumes come from the coarse mesh, and were up to 12% off for five interstitials, and probably about 20% for copper's vacancy, though one doubtful test gave 50%.", "host": {"name": "Ni", "structure": "face-centred cubic", "space_group": "Fm-3m (225)", "RPBE lattice constants, Å": [3.554, 3.554, 3.554], "RPBE bulk modulus, under a uniform stretch with no relaxation, GPa": 175, "supercell": "108 sites, about 10 Å or more from their images", "moment, μB per atom": {"RPBE": 0.66, "r²SCAN": 0.73, "PBEsol": 0.61}}, "forms": {"as an interstitial": {"solution energy, eV": {"from H₂ gas": {"static": {"RPBE": 0.24, "r²SCAN": 0.23, "PBEsol": -0.11}, "with zero-point energies": {"RPBE": 0.25, "r²SCAN": 0.23, "PBEsol": -0.09}}}, "agreement": "RPBE, r²SCAN and PBEsol put the static solution energy from H₂ gas from -0.11 to 0.24 eV, a spread of 146% of RPBE's value, and differ on its sign.", "log₁₀ of the solubility in this form": {"under H₂": {"100 °C": {"RPBE": -6.1, "r²SCAN": -5.9, "PBEsol": -1.5}, "400 °C": {"RPBE": -4.8, "r²SCAN": -4.7, "PBEsol": -2.3}, "800 °C": {"RPBE": -4.2, "r²SCAN": -4.1, "PBEsol": -2.6}}}, "RPBE's lowest form": {"form": "The guest lies 1.78 Å from the nearest site, which is one of Ni.", "guest's nearest atoms' distances, Å": {"Ni": [1.81, 1.81, 1.81, 1.81, 1.81, 1.81]}, "guest's Bader charge, e": -0.21, "guest's Bader volume, Å³": 2.7, "guest's moment, μB": 0.0, "change in the cell's moment, μB": -0.7, "quanta of the guest's vibrations, meV": [94, 94, 94], "relaxation volume, Å³": 2.1, "strain energy of the fixed cell, eV": 0.0, "atoms around the guest (x y z from it, Å)": "Ni 0.00 0.00 -1.81; Ni 0.00 0.00 1.81; Ni -1.81 0.00 0.00; Ni 1.81 0.00 0.00; Ni 0.00 -1.81 0.00; Ni 0.00 1.81 0.00; Ni -1.79 -1.79 -1.79; Ni -1.79 1.79 -1.79; Ni 1.79 -1.79 -1.79; Ni 1.79 1.79 -1.79; Ni -1.79 -1.79 1.79; Ni -1.79 1.79 1.79; Ni 1.79 -1.79 1.79; Ni 1.79 1.79 1.79"}, "other low forms": [{"static energy over that form, eV": {"RPBE": 0.24, "r²SCAN": 0.22, "PBEsol": 0.33}, "in RPBE": {"form": "The guest lies 1.54 Å from the nearest site, which is one of Ni.", "guest's nearest atoms' distances, Å": {"Ni": [1.63, 1.63, 1.63, 1.63]}, "guest's Bader charge, e": -0.25, "guest's Bader volume, Å³": 2.8, "guest's moment, μB": -0.01, "change in the cell's moment, μB": -0.8, "quanta of the guest's vibrations, meV": [153, 153, 153], "relaxation volume, Å³": 3.2, "strain energy of the fixed cell, eV": 0.0, "atoms around the guest (x y z from it, Å)": "Ni 0.94 0.94 0.94; Ni -0.94 -0.94 0.94; Ni 0.94 -0.94 -0.94; Ni -0.94 0.94 -0.94; Ni 0.89 0.89 -2.68; Ni -0.89 -0.89 -2.68; Ni 0.89 -0.89 2.68; Ni -0.89 0.89 2.68; Ni -2.68 0.89 0.89; Ni 2.68 -0.89 0.89; Ni 0.89 -2.68 0.89; Ni -0.89 2.68 0.89; Ni -2.68 -0.89 -0.89; Ni 2.68 0.89 -0.89; Ni 0.89 2.68 -0.89; Ni -0.89 -2.68 -0.89"}}]}, "at a vacancy": {"lone vacancy's formation energy, eV": {"RPBE": 1.36, "r²SCAN": 1.52, "PBEsol": 1.6}, "solution energy, with the making of the vacancy, eV": {"from H₂ gas": {"static": {"RPBE": 1.36, "r²SCAN": 1.42, "PBEsol": 1.23}, "with zero-point energies": {"RPBE": 1.36, "r²SCAN": 1.42, "PBEsol": 1.23}}}, "binding energy, eV": {"static": {"RPBE": 0.24, "r²SCAN": 0.32, "PBEsol": 0.27}, "with zero-point energies": {"RPBE": 0.25, "r²SCAN": 0.33, "PBEsol": 0.28}}, "agreement": "RPBE, r²SCAN and PBEsol put the static binding energy from 0.24 to 0.32 eV, a spread of 33% of RPBE's value.", "log₁₀ of the vacancies per host atom that would trap half of the guests": {"100 °C": {"RPBE": -4.2, "r²SCAN": -5.3, "PBEsol": -4.5}, "400 °C": {"RPBE": -2.7, "r²SCAN": -3.4, "PBEsol": -2.9}, "800 °C": {"RPBE": -2.0, "r²SCAN": -2.4, "PBEsol": -2.2}}, "log₁₀ of the solubility in this form, with vacancies in equilibrium": {"under H₂": {"100 °C": {"RPBE": -20.2, "r²SCAN": -21.1, "PBEsol": -18.5}, "400 °C": {"RPBE": -12.3, "r²SCAN": -12.8, "PBEsol": -11.3}, "800 °C": {"RPBE": -8.5, "r²SCAN": -8.8, "PBEsol": -7.9}}}, "in RPBE": {"form": "The guest lies 1.61 Å from the nearest site, which is one of Ni. Site with no atom of its own within 0.7 Å: Ni (1.6 Å from the guest).", "guest's nearest atoms' distances, Å": {"Ni": [1.78, 1.78, 1.78, 1.78, 1.95]}, "guest's Bader charge, e": -0.19, "guest's Bader volume, Å³": 3.6, "guest's moment, μB": 0.0, "change in the cell's moment, μB": -1.2, "quanta of the guest's vibrations, meV": [56, 103, 103], "relaxation volume, Å³": -2.3, "strain energy of the fixed cell, eV": 0.0, "atoms around the guest (x y z from it, Å)": "Ni 0.00 -1.78 -0.14; Ni 0.00 1.78 -0.14; Ni -1.78 0.00 -0.14; Ni 1.78 0.00 -0.14; Ni 0.00 0.00 -1.95; Ni -1.77 -1.77 1.62; Ni -1.77 1.77 1.62; Ni 1.77 -1.77 1.62; Ni 1.77 1.77 1.62; Ni -1.78 -1.78 -1.95; Ni -1.78 1.78 -1.95; Ni 1.78 -1.78 -1.95; Ni 1.78 1.78 -1.95"}}}, "run_times": ["a perfect crystal, relaxed in r²SCAN in VASP, 2 runs (1 atoms): 64 to 125 s each on 32 vCPUs (AMD EPYC).", "a perfect crystal, relaxed in PBEsol in VASP, 2 runs (1 atoms): 43 to 77 s each on 32 vCPUs (AMD EPYC, Intel Xeon).", "a perfect crystal, relaxed in RPBE in VASP, 3 runs (1 atoms): 54 to 93 s each on 32 vCPUs (AMD EPYC).", "a reference gas, relaxed in r²SCAN in VASP, with its vibrations (2 atoms): 197 s on 16 vCPUs (AMD EPYC).", "a reference gas, relaxed in PBEsol in VASP, with its vibrations (2 atoms): 195 s on 16 vCPUs (AMD EPYC).", "a reference gas, relaxed in RPBE in VASP, with its vibrations (2 atoms): 90 s on 16 vCPUs (AMD EPYC).", "single points in RPBE in VASP, with Bader charges by critic2, and RPBE's levels on the fine mesh, 6 runs (107 to 109 atoms): 2,336 to 5,274 s each on 32 vCPUs (AMD EPYC, Intel Xeon).", "a r²SCAN single point in VASP, on the coarse mesh, 6 runs (107 to 109 atoms): 3,097 to 6,547 s each on 16 vCPUs (AMD EPYC, Intel Xeon).", "a PBEsol single point in VASP, on the coarse mesh, 6 runs (107 to 109 atoms): 1,786 to 2,890 s each on 16 vCPUs (AMD EPYC, Intel Xeon).", "a search for forms and paths with the learned potential PET-OMat-S 1.0, which only proposes structures (109 atoms): 598 s on 8 vCPUs (AMD EPYC).", "a search for forms and paths with the learned potential PET-MAD-S 1.6, which only proposes structures (109 atoms): 1,039 s on 8 vCPUs (AMD EPYC).", "the choice of the next runs, with any further paths from the learned potential PET-OMat-S 1.0, 3 runs: 2 s each on 4 vCPUs (AMD EPYC, Intel Xeon).", "a RPBE single point in VASP, to screen a proposed structure, 7 runs (108 to 109 atoms): 1,240 to 1,436 s each on 16 vCPUs (AMD EPYC, Intel Xeon).", "a RPBE relaxation in VASP, with the guest's force constants, 4 runs (108 to 109 atoms): 2,209 to 4,109 s each on 32 vCPUs (AMD EPYC).", "a RPBE search for a saddle in VASP, with the guest's force constants and a descent to its ends (109 atoms): 3,597 s on 32 vCPUs (Intel Xeon).", "a search for single sites' forms with the learned potential PET-MAD-S 1.6, which only proposes structures (107 atoms): 148 s on 4 vCPUs (AMD EPYC).", "a search for single sites' forms with the learned potential PET-OMat-S 1.0, which only proposes structures (107 atoms): 85 s on 4 vCPUs (AMD EPYC).", "a RPBE relaxation in VASP (107 atoms): 1,691 s on 32 vCPUs (AMD EPYC).", "a search for the guest's forms at a vacancy with the learned potential PET-OMat-S 1.0, which only proposes structures (108 atoms): 219 s on 8 vCPUs (AMD EPYC).", "a search for the guest's forms at a vacancy with the learned potential PET-MAD-S 1.6, which only proposes structures (108 atoms): 363 s on 8 vCPUs (AMD EPYC)."]}